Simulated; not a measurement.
{"property": "local vibrational modes of a defect", "host": "bixbyite In₂O₃", "formula": "In2O3", "defect": "Ti on a site of In paired with an interstitial O", "symbol": "Ti_In–O_i", "charge": "-1", "space_group_of_the_host": "Ia-3", "series": ["Local modes of an interstitial O paired with another defect, in bixbyite In₂O₃", "Local modes of Ti_In–O_i in bixbyite In₂O₃, by charge", "Local modes of Ti_In–O_i(-1) across hosts"], "method": "Every value is calculated by DFT, and not measured, in the plane-wave PAW program VASP 6.6.1, and is in the meta-GGA r²SCAN unless it's under another method's name. The cell has 80 sites, on the lattice of r²SCAN in our DFT code, with one mean-value k-point, a cutoff of 500 eV and the PAW files In_d, O_GW_new and Ti_sv_GW. Its charge has a uniform background, and its forces no correction for that. Each run began with a rough one in PBEsol, from neutral atoms, whose mismatch in charge can set off a BRMIX warning there. The form and spin that it starts from were the lowest at this charge in HSE06, in a search of many sites, shapes and spins in our DFT code, on an earlier build, in which this charge is stable for some Fermi levels. That leaves out states whose carrier spreads into the host's bands. Such a search misses a lower form in about 4% of cases. r²SCAN relaxed that start, and moved the light atom (O#1) by ±0.02 Å along three axes. The other force constants began as the perfect supercell's in r²SCAN, with guessed springs for new bonds. Those that a local mode needs were then calculated, by further moves along it, until at least 95% of it lay along calculated moves. That analysis is by our own code. To compare methods, the screened hybrid HSE06 and the GGAs PBEsol and RPBE were each set to relax the defect in that cell, and to move it there along the highest of those modes, up to three (only the highest of a degenerate set), allowing for a small change in their shape. All keep that one lattice. Each method's own would change its values. There is no dispersion term, spin–orbit coupling, temperature or zero-point expansion of the lattice.", "lab_check": "For modes of heavier atoms, r²SCAN passed a check against 45 measured lines in semiconductors, with none in an oxide. It found no mode for one. Its harmonic values of the rest were 2.0% off on average and 9% at worst, and its changes between defects in one host were 8% off, with the right sign in 269 of the 270 that were over 3%. HSE06 was about 2% off, and PBEsol and RPBE 3 to 4% too low. Over both H and heavier atoms, 45 isotope shifts were 4.6% off. Most of the measured lines were read in abstracts, reviews and tables, and no mode in a gap of the host's bands was among them.", "known_error": "In 95 defects in oxides, nitrides and other crystals with wide gaps, a cell of about twice this size changed local modes by 0.5% on average and 2.6% at most, but for one that relaxed otherwise. A 2×2×2 k-mesh changed those of about 120 defects by 0.2% on average and 3% at most. Harder PAW files at 950 eV changed 115 defects' modes by 0.5% on average and 7% at most. Moving every atom changed three defects' by at most 0.2%. A mode near a band's edge can count as local in one cell and not in another, and one can be missed if it's weakly localised, above all in a gap, or if it lies mostly on a displaced neighbour. Under 1,000 cm⁻¹ HSE06's values, which come from its forces, are now and then rough. ", "definitions": "A local mode here lies outside the perfect crystal's phonon bands (over 1% above their top, or in a gap and 2.5% clear of them), and has at least 30% of its kinetic energy on the light atoms and their neighbours. The defect's other atoms may have modes of their own, which are given apart, and only where they were calculated and lie over 2% above the bands. The point group is that of the atoms within about 3 Å of the defect, to 0.05 Å. Modes that it makes degenerate are given as one, at their mean, since the cell's shape and its k-points can split them, and can lower the point group too. Wavenumbers are harmonic unless they're called anharmonic, and are for each element's commonest isotope. Whether a mode shows in infrared absorption or Raman scattering isn't calculated. A light atom's force constants and own wavenumbers are with every other atom held, along its three principal axes, and aren't lines of a spectrum. Its quartiles are those of the wavenumbers among which its kinetic energy along that axis is shared once all atoms move. Inside the host's bands these are rough, since they rest mostly on the perfect crystal's force constants, and are no sharp lines. A small v is a vacancy.", "notes": ["The perfect host's force constants were calculated with the PAW file In_d_GW in place of In_d."], "structure_in_r²SCAN": {"shape": "One Ti lies 0.39 Å from a 6-fold site of In, with 7 O at 1.79 to 2.65 Å. One O lies between the sites, with 1 Ti at 1.79 Å, 2 In at 2.13 to 2.21 Å and 5 O at 2.38 to 2.76 Å. Those two atoms are 1.79 Å apart. Of the host's other atoms, these have drawn apart: O–In from 2.21 to 2.93 Å.", "point_group": "C1", "atoms_Å": {"O#1": "0.000 0.000 0.000", "Ti#2": "-1.375 0.567 -0.992", "In#3": "0.931 0.952 1.666", "In#4": "1.180 -1.702 -0.779", "O#5": "-0.345 -0.953 -2.149", "O#6": "-1.183 2.136 0.025", "O#7": "2.282 -0.481 0.858", "O#8": "-2.585 -0.311 0.287", "O#9": "-0.242 4.606 0.715", "O#10": "4.863 -0.863 0.255"}, "largest_force_left_eV/Å": 0.008}, "electrons_in_r²SCAN": {"net_spin_μB": 0, "least_gap_within_one_spin_at_the_k_point_eV": 2.12, "energies_of_other_net_spins_above_it_unrelaxed_eV": {"2 μB": 2.33}}, "top_of_the_host's_phonon_bands_in_r²SCAN": "628 cm⁻¹, from the force constants of a perfect cell of 160 sites. Those lack the long-range field of the longest longitudinal optical waves, which may lie higher, or in a gap. Without that field a gap among the optical bands can also close, and a mode in it then isn't listed.", "local_modes": [{"r²SCAN_wavenumber_cm⁻¹": 810, "degeneracy": 1, "lies": "29% above the host's phonon bands", "shares_of_its_kinetic_energy": {"O#1": 0.58, "O#6": 0.17, "Ti#2": 0.08, "O#7": 0.08, "O#8": 0.03, "O#5": 0.02}, "moves_for_a_longest_of_1": {"O#1": "-0.77 0.23 -0.59", "Ti#2": "0.15 -0.01 0.15", "O#5": "-0.04 0.11 0.14", "O#6": "0.03 -0.45 -0.31", "O#7": "0.31 -0.18 0.07", "O#8": "0.13 0.10 -0.14", "O#9": "0.03 0.06 0.01"}, "changes_of_bonds_with_those_moves": {"O#1–Ti#2": -1.2, "O#1–In#3": 0.71, "O#1–In#4": 0.38, "O#1–O#5": -0.72, "O#1–O#6": -0.99, "O#1–O#7": 1.3, "O#1–O#8": -0.83}, "direction_of_O#1's_move": "15° from a ⟨110⟩ direction", "isotopes_in_r²SCAN": [{"change": "¹⁸O in place of ¹⁶O at O#1", "wavenumber_cm⁻¹": 785, "shift_cm⁻¹": -24.9}, {"change": "¹⁸O in place of ¹⁶O at O#6", "wavenumber_cm⁻¹": 804, "shift_cm⁻¹": -6.6}], "by_method_cm⁻¹": {"r²SCAN": 810, "HSE06": 833, "PBEsol": 786, "RPBE": 787}, "methods'_range_as_%_of_their_mean": 5.9}, {"r²SCAN_wavenumber_cm⁻¹": 710, "degeneracy": 1, "lies": "13% above the host's phonon bands", "motion": "It's mostly a motion of other atoms, with under a tenth of its kinetic energy on O#1.", "shares_of_its_kinetic_energy": {"O#6": 0.42, "O#7": 0.25, "O#1": 0.07, "O#9": 0.04, "O#5": 0.04, "Ti#2": 0.03}, "moves_for_a_longest_of_1": {"O#1": "-0.19 -0.16 -0.31", "Ti#2": "0.05 -0.12 -0.05", "O#5": "0.20 0.05 0.22", "O#6": "-0.18 0.77 0.61", "O#7": "0.59 -0.50 0.12", "O#8": "-0.10 -0.05 0.11", "O#9": "-0.17 -0.27 -0.07", "O#10": "-0.16 0.03 0.11"}, "changes_of_bonds_with_those_moves": {"O#1–Ti#2": -0.31, "O#1–In#3": 0.41, "O#1–In#4": -0.15, "O#1–O#5": -0.63, "O#1–O#6": 0.82, "O#1–O#7": 0.93}, "isotopes_in_r²SCAN": [{"change": "¹⁸O in place of ¹⁶O at O#1", "wavenumber_cm⁻¹": 708, "shift_cm⁻¹": -2.6}], "by_method_cm⁻¹": {"r²SCAN": 710, "HSE06": 711, "PBEsol": 686, "RPBE": 698}, "methods'_range_as_%_of_their_mean": 3.6}, {"r²SCAN_wavenumber_cm⁻¹": 690, "degeneracy": 1, "lies": "10% above the host's phonon bands", "shares_of_its_kinetic_energy": {"O#5": 0.61, "O#1": 0.12, "O#7": 0.11}, "moves_for_a_longest_of_1": {"O#1": "-0.11 0.30 0.30", "Ti#2": "0.04 -0.02 0.01", "O#5": "-0.60 -0.22 -0.77", "O#6": "0.01 0.04 0.08", "O#7": "0.31 -0.26 0.11", "O#8": "-0.04 -0.02 0.04", "O#10": "-0.08 0.01 0.06"}, "changes_of_bonds_with_those_moves": {"O#1–In#3": -0.33, "O#1–In#4": 0.4, "O#1–O#5": 1.24, "O#1–O#6": -0.28, "O#1–O#7": 0.43}, "isotopes_in_r²SCAN": [{"change": "¹⁸O in place of ¹⁶O at O#1", "wavenumber_cm⁻¹": 685, "shift_cm⁻¹": -4.1}, {"change": "¹⁸O in place of ¹⁶O at O#5", "no_value": "It then mixes with other modes, or no longer counts as local."}], "by_method_cm⁻¹": {"r²SCAN": 690, "HSE06": 687, "PBEsol": 662, "RPBE": 680}, "methods'_range_as_%_of_their_mean": 4.0}, {"r²SCAN_wavenumber_cm⁻¹": 665, "degeneracy": 1, "lies": "6% above the host's phonon bands, but so near them that the longest longitudinal optical waves, which the cell lacks, may reach it", "motion": "It's mostly a motion of other atoms, with under a tenth of its kinetic energy on O#1.", "shares_of_its_kinetic_energy": {"O#7": 0.26, "O#10": 0.12, "O#6": 0.1, "O#1": 0.1, "O#9": 0.08, "Ti#2": 0.04, "O#5": 0.03}, "moves_for_a_longest_of_1": {"O#1": "0.46 -0.26 0.30", "Ti#2": "-0.14 0.16 -0.07", "In#3": "-0.04 0.04 0.02", "O#5": "0.28 -0.02 0.21", "O#6": "0.11 -0.45 -0.40", "O#7": "0.64 -0.76 0.11", "O#8": "-0.04 -0.05 0.13", "O#9": "0.31 0.42 0.15", "O#10": "-0.55 0.13 0.35"}, "changes_of_bonds_with_those_moves": {"O#1–Ti#2": 0.8, "O#1–In#3": -0.31, "O#1–In#4": -0.34, "O#1–O#7": 0.2, "O#1–O#8": 0.44}, "isotopes_in_r²SCAN": [{"change": "¹⁸O in place of ¹⁶O at O#1", "wavenumber_cm⁻¹": 661, "shift_cm⁻¹": -4.2}, {"change": "¹⁸O in place of ¹⁶O at O#7", "wavenumber_cm⁻¹": 653, "shift_cm⁻¹": -12.2}]}], "light_atoms_in_r²SCAN": [{"atom": "O#1", "neighbours_Å": {"Ti#2": 1.787, "In#3": 2.133, "In#4": 2.213, "O#5": 2.376, "O#6": 2.442, "O#7": 2.485, "O#8": 2.619}, "principal_axes": [{"axis": "0.76 -0.19 0.62", "force_constant_eV/Å²": 28.5, "own_wavenumber_cm⁻¹": 696, "quartiles_cm⁻¹": [560, 810, 810]}, {"axis": "-0.25 0.80 0.55", "force_constant_eV/Å²": 16.0, "own_wavenumber_cm⁻¹": 521, "quartiles_cm⁻¹": [430, 530, 600]}, {"axis": "-0.60 -0.57 0.56", "force_constant_eV/Å²": 3.93, "own_wavenumber_cm⁻¹": 258, "quartiles_cm⁻¹": [150, 190, 250]}]}], "bonds_by_method_Å": {"O#1–Ti#2": {"r²SCAN": 1.787, "HSE06": 1.764, "PBEsol": 1.794, "RPBE": 1.804}}, "host_crystal": {"primitive_cell_Å": ["5.0785 5.0785 5.0785", "5.0785 -5.0785 -5.0785", "-5.0785 5.0785 -5.0785"], "supercell_matrices": {"80 sites": [[1, 0, 1], [0, 1, 1], [-1, -1, 0]]}}, "run_times": ["r²SCAN relaxation, force constants and local modes, in VASP, in the small cell (81 atoms): 6,868 s on 16 vCPUs (AMD EPYC).", "HSE06 relaxation and displacements, in VASP, in the small cell (81 atoms): 8,148 s on 32 vCPUs (AMD EPYC).", "PBEsol relaxation and displacements, in VASP, in the small cell (81 atoms): 1,181 s on 16 vCPUs (AMD EPYC).", "RPBE relaxation and displacements, in VASP, in the small cell (81 atoms): 774 s on 16 vCPUs (Intel Xeon).", "r²SCAN single point at another spin, in VASP, in the small cell (81 atoms): 466 s on 16 vCPUs (AMD EPYC)."]}